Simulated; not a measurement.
{"material": "Fm-3m TaC(100) on P2/c ScTaO₄(010)", "family": "metals on semiconductors and insulators", "design": {"substrate": "ScTaO4", "film": "TaC", "fit": 1}, "method": "One abrupt interface between two stoichiometric slabs in vacuum, at 0 K, with the film strained to the substrate. Indices are on the axes of each space group's standard setting. Each crystal was relaxed beforehand in r²SCAN+rVV10 in VASP. The learned potential PET-MAD ranked its faces and endings, and with D3 chose the arrangement, and but for magnetic metals and some other magnets set the film's thinning and inner displacements and each slab's far face, which DFT holds as they are. r²SCAN+rVV10 in our DFT code (PAW, 480 eV, dipole correction) relaxed up to 6 Å on each side of the interface, and the same atoms of each slab alone, for up to three pairs of endings. The values are those of the pair with the highest work of separation less the cost of its two cuts, which is the potential's less what the bare slabs gain in DFT. Band edges are those of the unstrained bulk crystals in HSE06, plus any spin–orbit shift from r²SCAN in VASP, lined up by the atoms' potentials in each slab's middle, and followed to the interface along any field there.", "check_against_measurements": {"summary": "The barriers were compared with published measurements on 249 pairs, whatever face was measured and with a pair's two barriers related by its measured gap, and were 0.45 eV off for electrons and 0.53 for holes (root mean square), with the largest misses on wide gaps. Their differences between two substrates under one metal beat predicting none, though for electrons only narrowly without the gaps of over 5 eV, but those between two metals on one substrate didn't: they were 0.44 eV off against 0.38, though 70% of those measured at 0.2 eV or more had the right sign. The works were compared with those of 62 pairs, mostly from liquid drops on ceramics or glass and then raised by 28% (the median by which the solid metals' calculated surface energies exceed their liquids' measured surface tensions), and were 0.76 J/m² too high on average, most of all on nitrides, SiC and diamond, and their differences were worse than predicting none (1.04 against 0.54 J/m²). The dipole is unchecked. Where two metals' barriers were calculated to differ by 0.65 eV or more, the measured difference was typically a third of that, so a ranking of metals is the calculation's, and may not hold in real contacts. The 25 electron barriers that were calculated at 0.6 eV or less, with 1.5 eV or more for holes, were 0.5 eV too low on average. About a fifth of the library was added after this comparison: most of its magnets, ordered alloys and semimetals, every crystal of over 24 atoms, and those with Pr, Nd or a noble gas. Eleven electron barriers with those metals, seven of them Cr's, were then 0.77 eV off, or 0.43 without Cr on BN, which was 2.2 eV too low. Three more were stopped unfinished.", "properties": {"electron barrier": {"bar": "missed, with an error in a change of substrate of 0.63 eV, against a bar of 0.40 and 1.31 for predicting no change", "least_change_taken_as_resolved": "0.65 eV"}, "hole barrier": {"bar": "missed, with an error in a change of substrate of 0.80 eV, against a bar of 0.40 and 1.71 for predicting no change", "least_change_taken_as_resolved": "0.8 eV"}}, "failed": {"a barrier's change between two metals on one substrate": "an error of 0.44 eV, against a bar of 0.40 and 0.38 for predicting no change", "work of separation": "an error in a change of 1.04 J/m², against a bar of 0.45 and 0.54 for predicting no change"}}, "warnings": ["Nothing tests how far the two crystals would react in time, or whether this interface could be grown. Other faces, endings or oxygen contents can give very different values."], "caution": "Some of these results are doubtful; see the notes after them.", "substrate": {"formula": "ScTaO4", "space_group": "P2/c", "lattice_lengths_A": [4.803, 5.675, 5.108], "face": "(010)", "cells_in_the_ending": 1, "outer_planes_before_relaxing": "O₂, Sc at 0.4 Å, Ta at 1.2 Å, O₂ at 1.6 Å", "on_the_relaxed_bare_face": "each element's outermost atom lies at a depth of 0.0 Å for O, 0.6 Å for Sc and 1.1 Å for Ta", "hse06_gap_eV": 5.79, "r2scan_rvv10_gap_without_spin_orbit_coupling_eV": 4.66, "spin_orbit_coupling_included": true, "bare_ionisation_energy_eV": 8.11, "bare_electron_affinity_eV": 2.32}, "film": {"formula": "TaC", "space_group": "Fm-3m", "lattice_lengths_A": [4.455, 4.455, 4.455], "face": "(100)", "cells_in_the_ending": 1, "outer_planes_before_relaxing": "TaC, TaC at 2.2 Å", "on_the_relaxed_bare_face": "each element's outermost atom lies at a depth of 0.0 Å for C and 0.2 Å for Ta", "note": "The lattice lengths are the unstrained crystal's, and the bare levels the strained film's.", "bare_work_function_eV": 3.61}, "fit": "5 cells of TaC(100) on 2 of ScTaO₄(010), with [031] along [101], in 49.1 Å² and 156 atoms; the film is strained by +2.8% and −3.8% in the plane and +0.3% along its normal", "values": {"electron_barrier_eV": 0.82, "hole_barrier_eV": 4.97, "work_of_separation_J_per_m2": 1.13, "shortest_distance_across_A": 2.18, "interface_dipole_eV": 0.47}, "standard_errors": {}, "definitions": {"electron_barrier_eV": "The substrate's conduction edge less the Fermi level.", "hole_barrier_eV": "The Fermi level less the substrate's valence edge.", "work_of_separation_J_per_m2": "The energy to part the interface into two relaxed slabs, with the film still strained.", "shortest_distance_across_A": "The shortest distance between an atom of the substrate and one of the film.", "interface_dipole_eV": "How far joining raises the film's levels against the substrate's, from where a common vacuum level puts them."}, "search": ["the learned potential PET-MAD, with D3's dispersion, relaxed 32 placings, and has a work of separation of 1.20 J/m² for this one", "ScTaO₄ ends, before relaxing and in one cell of its face, in O₂, Sc at 0.4 Å, Ta at 1.2 Å, O₂ at 1.6 Å", "TaC ends, before relaxing and in one cell of its face, in TaC, TaC at 2.2 Å"], "other_endings": [], "bonding": "shortest distance across 2.18 Å (Ta–O, the film's atom first); contacts within 1.17 times their covalent radii and 0.7 Å of both atoms' shortest: Ta–O 8.2 per nm² at 2.18–2.25 Å, C–Sc 4.1 per nm² at 2.48 Å", "structure": {"cell_A": [[-4.673, 5.107, 0.0], [-4.933, -5.107, 0.0], [0.0, 0.0, 48.0]], "symbols": "O O Sc Ta O O O O Ta Sc O O O O Sc Ta O O O O Ta Sc O O O O Sc Ta O O O O Ta Sc O O O O Sc Ta O O O O Ta Sc O O O O Sc Ta O O O O Ta Sc O O O O Sc Ta O O O O Ta Sc O O O O Sc Ta O O O O Ta Sc O O O O Sc Ta O O O O Ta Sc O O Ta C Ta C Ta C Ta C Ta C Ta C Ta C Ta C Ta C Ta C Ta C Ta C Ta C Ta C Ta C Ta C Ta C Ta C Ta C Ta C Ta C Ta C Ta C Ta C Ta C Ta C Ta C Ta C Ta C Ta C", "substrate_atoms": 96, "positions_from_the_learned_potential_A": [[-3.51, 2.29, 6.69], [-1.24, 0.28, 6.69], [-4.84, -1.27, 7.3], [-2.38, 1.28, 7.78], [-8.3, -0.26, 8.32], [-6.19, -2.28, 8.31], [-1.33, 0.29, 9.47], [-3.41, 2.27, 9.46], [-7.24, -1.28, 9.93], [-4.9, -3.83, 10.68], [-5.99, -2.08, 11.08], [-8.48, -0.47, 11.08], [-3.62, 2.07, 12.36], [-1.12, 0.48, 12.36], [-4.84, -1.28, 12.71], [-2.37, 1.28, 13.54], [-8.26, -0.33, 13.95], [-6.21, -2.23, 13.95], [-1.35, 0.33, 15.14], [-3.39, 2.23, 15.14], [-7.24, -1.28, 15.55], [-4.9, -3.83, 16.38], [-5.99, -2.07, 16.73], [-8.48, -0.48, 16.73], [-3.62, 2.07, 18.03], [-1.12, 0.48, 18.03], [-4.84, -1.28, 18.39], [-2.37, 1.28, 19.21], [-8.26, -0.33, 19.62], [-6.21, -2.23, 19.62], [-1.35, 0.33, 20.82], [-3.39, 2.23, 20.82], [-7.24, -1.28, 21.23], [-4.9, -3.83, 22.05], [-5.99, -2.07, 22.41], [-8.48, -0.48, 22.41], [-3.58, 2.07, 23.83], [-1.16, 0.48, 23.83], [-4.84, -1.28, 24.11], [-2.37, 1.28, 25.03], [-8.3, -0.34, 25.19], [-6.1, -2.33, 25.56], [-1.39, 0.31, 26.72], [-3.35, 2.25, 26.72], [-7.62, -1.04, 26.93], [-5.05, -3.12, 27.47], [-6.11, -1.27, 28.07], [-8.72, 0.06, 27.96], [-3.64, -2.82, 6.69], [-6.05, 0.28, 6.69], [-4.71, 3.84, 7.3], [-7.18, 1.28, 7.78], [-3.49, -0.26, 8.32], [-6.06, 2.83, 8.31], [-6.14, 0.29, 9.47], [-3.54, -2.84, 9.46], [-2.43, -1.28, 9.93], [-4.77, 1.28, 10.68], [-5.86, 3.02, 11.08], [-3.68, -0.47, 11.08], [-3.75, -3.04, 12.36], [-5.93, 0.48, 12.36], [-4.71, 3.83, 12.71], [-7.17, 1.28, 13.54], [-3.46, -0.33, 13.95], [-6.08, 2.88, 13.95], [-6.15, 0.33, 15.14], [-3.52, -2.88, 15.14], [-2.43, -1.28, 15.55], [-4.77, 1.28, 16.38], [-5.86, 3.04, 16.73], [-3.68, -0.48, 16.73], [-3.75, -3.04, 18.03], [-5.93, 0.48, 18.03], [-4.71, 3.83, 18.39], [-7.17, 1.28, 19.21], [-3.46, -0.33, 19.62], [-6.08, 2.88, 19.62], [-6.15, 0.33, 20.82], [-3.52, -2.88, 20.82], [-2.43, -1.28, 21.23], [-4.77, 1.28, 22.05], [-5.86, 3.04, 22.41], [-3.68, -0.48, 22.41], [-3.77, -3.0, 23.63], [-5.89, 0.44, 23.64], [-4.71, 3.83, 23.93], [-7.17, 1.27, 24.75], [-3.58, -0.22, 25.56], [-6.04, 2.9, 25.19], [-6.24, 0.35, 26.29], [-3.44, -2.89, 26.28], [-2.05, -1.51, 26.93], [-4.63, 0.56, 27.47], [-5.62, 2.5, 27.97], [-3.57, -1.29, 28.06], [-4.32, 0.25, 41.08], [-5.22, 2.3, 41.31], [-6.27, -0.77, 38.95], [-4.32, 0.25, 39.02], [-4.32, 0.25, 36.77], [-3.41, -1.79, 36.77], [-6.26, -0.77, 34.51], [-4.32, 0.25, 34.55], [-4.37, 0.26, 32.32], [-6.27, -0.78, 32.31], [-6.27, -0.79, 30.18], [-4.33, 0.33, 29.97], [-3.28, 3.32, 41.08], [-9.12, 0.25, 41.31], [-5.23, 2.3, 38.95], [-3.28, 3.32, 39.02], [-3.28, 3.32, 36.77], [-2.37, 1.27, 36.77], [-5.23, 2.29, 34.52], [-3.28, 3.31, 34.57], [-3.29, 3.34, 32.37], [-5.23, 2.3, 32.29], [-5.26, 2.34, 30.15], [-3.27, 3.28, 30.06], [-1.46, -0.77, 41.08], [-2.37, 1.27, 41.31], [-3.41, -1.79, 38.95], [-1.46, -0.77, 39.02], [-1.46, -0.77, 36.77], [-5.23, 2.3, 36.77], [-3.41, -1.79, 34.51], [-1.46, -0.77, 34.57], [-1.45, -0.8, 32.37], [-3.4, -1.77, 32.31], [-3.41, -1.75, 30.18], [-1.47, -0.73, 30.06], [-5.35, -2.81, 41.08], [-6.26, -0.77, 41.31], [-2.37, 1.27, 38.95], [-5.36, -2.81, 39.02], [-5.36, -2.81, 36.77], [-9.12, 0.25, 36.77], [-2.37, 1.27, 34.53], [-5.35, -2.81, 34.55], [-5.31, -2.81, 32.32], [-2.37, 1.27, 32.33], [-2.37, 1.28, 30.29], [-5.34, -2.88, 29.97], [-7.17, 1.28, 41.08], [-3.41, -1.79, 41.31], [-9.12, 0.25, 38.95], [-7.17, 1.27, 39.02], [-7.17, 1.27, 36.77], [-6.27, -0.77, 36.77], [-9.12, 0.25, 34.52], [-7.17, 1.27, 34.58], [-7.17, 1.28, 32.36], [-9.12, 0.25, 32.3], [-9.09, 0.22, 30.15], [-7.17, 1.28, 30.08]], "relaxed_positions_A": [[-3.51, 2.29, 6.69], [-1.24, 0.28, 6.69], [-4.84, -1.27, 7.3], [-2.38, 1.28, 7.78], [-8.3, -0.26, 8.32], [-6.19, -2.28, 8.31], [-1.33, 0.29, 9.47], [-3.41, 2.27, 9.46], [-7.24, -1.28, 9.93], [-4.9, -3.83, 10.68], [-5.99, -2.08, 11.08], [-8.48, -0.47, 11.08], [-3.62, 2.07, 12.36], [-1.12, 0.48, 12.36], [-4.84, -1.28, 12.71], [-2.37, 1.28, 13.54], [-8.26, -0.33, 13.95], [-6.21, -2.23, 13.95], [-1.35, 0.33, 15.14], [-3.39, 2.23, 15.14], [-7.24, -1.28, 15.55], [-4.9, -3.83, 16.38], [-5.99, -2.07, 16.73], [-8.48, -0.48, 16.73], [-3.62, 2.07, 18.03], [-1.12, 0.48, 18.03], [-4.84, -1.28, 18.39], [-2.37, 1.28, 19.21], [-8.26, -0.33, 19.62], [-6.21, -2.23, 19.62], [-1.35, 0.33, 20.82], [-3.39, 2.23, 20.82], [-7.24, -1.28, 21.23], [-4.9, -3.83, 22.05], [-5.99, -2.07, 22.41], [-8.48, -0.48, 22.41], [-3.58, 2.07, 23.8], [-1.16, 0.49, 23.8], [-4.84, -1.28, 24.16], [-2.37, 1.28, 25.04], [-8.31, -0.33, 25.19], [-6.09, -2.32, 25.53], [-1.4, 0.29, 26.69], [-3.34, 2.26, 26.69], [-7.63, -1.02, 26.94], [-5.03, -3.08, 27.53], [-6.1, -1.21, 28.06], [-8.74, 0.09, 27.94], [-3.64, -2.82, 6.69], [-6.05, 0.28, 6.69], [-4.71, 3.84, 7.3], [-7.18, 1.28, 7.78], [-3.49, -0.26, 8.32], [-6.06, 2.83, 8.31], [-6.14, 0.29, 9.47], [-3.54, -2.84, 9.46], [-2.43, -1.28, 9.93], [-4.77, 1.28, 10.68], [-5.86, 3.02, 11.08], [-3.68, -0.47, 11.08], [-3.75, -3.04, 12.36], [-5.93, 0.48, 12.36], [-4.71, 3.83, 12.71], [-7.17, 1.28, 13.54], [-3.46, -0.33, 13.95], [-6.08, 2.88, 13.95], [-6.15, 0.33, 15.14], [-3.52, -2.88, 15.14], [-2.43, -1.28, 15.55], [-4.77, 1.28, 16.38], [-5.86, 3.04, 16.73], [-3.68, -0.48, 16.73], [-3.75, -3.04, 18.03], [-5.93, 0.48, 18.03], [-4.71, 3.83, 18.39], [-7.17, 1.28, 19.21], [-3.46, -0.33, 19.62], [-6.08, 2.88, 19.62], [-6.15, 0.33, 20.82], [-3.52, -2.88, 20.82], [-2.43, -1.28, 21.23], [-4.77, 1.28, 22.05], [-5.86, 3.04, 22.41], [-3.68, -0.48, 22.41], [-3.78, -3.0, 23.62], [-5.89, 0.44, 23.62], [-4.71, 3.83, 23.97], [-7.17, 1.28, 24.75], [-3.58, -0.23, 25.53], [-6.03, 2.88, 25.19], [-6.24, 0.34, 26.26], [-3.43, -2.9, 26.26], [-2.05, -1.53, 26.93], [-4.65, 0.53, 27.53], [-5.61, 2.46, 27.94], [-3.57, -1.35, 28.06], [-4.32, 0.26, 41.1], [-5.22, 2.3, 41.32], [-6.26, -0.77, 38.96], [-4.32, 0.25, 39.04], [-4.32, 0.26, 36.79], [-3.41, -1.79, 36.79], [-6.26, -0.76, 34.52], [-4.32, 0.26, 34.56], [-4.35, 0.28, 32.32], [-6.27, -0.78, 32.34], [-6.26, -0.76, 30.19], [-4.32, 0.32, 29.98], [-3.28, 3.32, 41.1], [-9.12, 0.26, 41.32], [-5.23, 2.3, 38.96], [-3.28, 3.32, 39.04], [-3.28, 3.32, 36.79], [-2.37, 1.28, 36.79], [-5.24, 2.31, 34.54], [-3.28, 3.31, 34.58], [-3.28, 3.34, 32.35], [-5.22, 2.3, 32.32], [-5.24, 2.35, 30.16], [-3.27, 3.3, 30.09], [-1.46, -0.76, 41.1], [-2.37, 1.28, 41.32], [-3.41, -1.79, 38.96], [-1.46, -0.77, 39.04], [-1.46, -0.77, 36.79], [-5.23, 2.3, 36.79], [-3.41, -1.79, 34.52], [-1.46, -0.76, 34.58], [-1.46, -0.79, 32.35], [-3.41, -1.78, 32.34], [-3.42, -1.8, 30.19], [-1.47, -0.74, 30.09], [-5.35, -2.81, 41.1], [-6.26, -0.77, 41.32], [-2.37, 1.28, 38.96], [-5.36, -2.81, 39.04], [-5.36, -2.81, 36.79], [-9.12, 0.26, 36.79], [-2.37, 1.28, 34.54], [-5.36, -2.81, 34.56], [-5.32, -2.83, 32.32], [-2.37, 1.28, 32.3], [-2.37, 1.28, 30.24], [-5.35, -2.87, 29.98], [-7.17, 1.28, 41.1], [-3.41, -1.79, 41.32], [-9.12, 0.26, 38.96], [-7.17, 1.28, 39.04], [-7.17, 1.28, 36.79], [-6.26, -0.77, 36.79], [-9.11, 0.25, 34.54], [-7.17, 1.28, 34.58], [-7.17, 1.28, 32.34], [-9.13, 0.26, 32.32], [-9.1, 0.2, 30.16], [-7.17, 1.28, 30.12]], "largest_force_eV_per_A": 0.031}, "notes_on_the_results": {"known_limit": "Against measurements of liquid metals on crystals with a gap, this method's works of separation did worse than predicting no change. They are those of ideal, clean faces, and can be many times the measured ones, above all on diamond, SiC and nitrides. "}, "run_times": ["structure search with the learned potential PET-MAD and D3 (156 atoms): 224 s on 16 vCPUs (Intel Xeon).", "r²SCAN+rVV10 potentials and edges of a bulk crystal in our DFT code (12 atoms): 5 s on 16 vCPUs (AMD EPYC).", "HSE06 band edges of a bulk crystal in our DFT code (12 atoms): 11 s on 16 vCPUs (AMD EPYC).", "r²SCAN+rVV10 relaxation of a slab in our DFT code, 3 runs (60 to 156 atoms): 28 to 324 s each on 16 vCPUs (Intel Xeon).", "r²SCAN+rVV10 single point of a slab in our DFT code (156 atoms): 170 s on 60 vCPUs (AMD EPYC).", "r²SCAN+rVV10 single point of a slab in our DFT code, 2 runs (60 to 96 atoms): 79 to 96 s each on 16 vCPUs (Intel Xeon)."]}